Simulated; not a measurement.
{"material": "amorphous Al₃₉Si₃₆Sr₂₅ oxide", "family": "silicate, aluminate and oxynitride glasses", "design": {"Al": 39, "Mg": 0, "Sr": 25, "La": 0, "Y": 0, "Sc": 0, "Ta": 0, "Ti": 0, "nitrogen": 0}, "nominal_atomic_percent": {"Al": 15.26, "Si": 14.09, "Sr": 9.79, "O": 60.86}, "method": "One small cell of this glass, which a learned potential quenched from the melt. r²SCAN in the DFT code relaxed the atoms without spin, in a cell whose volume the potential had set, and HSE06 was run on the result. A gap lies between a cell's highest filled and lowest empty levels at Γ, so tail and defect states count. The formation energy is from the elements' crystals and O₂ and N₂ molecules, with no correction. The quench is many orders of magnitude faster than any real melt's, and the glass has no hydrogen or pores, so a deposited film may be denser or lighter. This composition may crystallise or unmix when it is really melted.", "check_against_measurements": "None of these values has been checked against measurements.", "atoms_in_the_cell": {"Al": 12, "O": 48, "Si": 11, "Sr": 8}, "shows_crystalline_order": false, "formation_energy_ev_per_atom": -3.136, "r2scan_gap_ev": 3.987, "hse06_gap_ev": 5.043, "relaxation": {"converged": true, "steps": 7, "energy_change_ev": -0.114, "largest_force_left_ev_per_angstrom": 0.057}, "structure_from_the_learned_potential": {"cubic_cell_side_angstrom": 10.403, "positions_angstrom": {"Al": [[8.789, 5.868, 0.834], [7.88, 4.98, 6.122], [0.122, 6.003, 4.831], [3.016, 5.611, 3.305], [4.758, 9.932, 1.98], [5.81, 3.168, 8.262], [5.181, 6.365, 4.589], [0.643, 7.482, 10.189], [0.324, 3.691, 6.682], [7.305, 6.98, 8.534], [2.182, 2.492, 4.331], [7.59, 1.872, 6.124]], "O": [[0.224, 9.835, 4.641], [6.473, 7.535, 4.209], [9.684, 4.663, 5.69], [4.751, 2.471, 6.914], [9.135, 2.081, 10.062], [1.786, 8.416, 0.719], [0.845, 7.476, 8.485], [6.206, 1.275, 5.228], [8.952, 1.507, 5.095], [7.455, 5.173, 4.415], [8.692, 4.147, 1.169], [4.26, 1.08, 1.465], [9.05, 0.253, 2.699], [3.165, 6.624, 7.569], [2.729, 3.796, 3.31], [4.728, 4.623, 8.489], [4.921, 5.282, 3.24], [2.496, 2.608, 0.105], [0.732, 1.804, 3.497], [3.476, 6.826, 4.573], [3.206, 6.49, 1.664], [7.228, 3.494, 6.808], [3.609, 1.424, 4.657], [7.792, 8.698, 8.615], [8.09, 6.39, 7.126], [0.973, 6.98, 6.048], [7.831, 1.149, 7.744], [7.341, 2.022, 1.596], [7.63, 6.269, 10.045], [6.968, 3.419, 9.605], [9.636, 8.458, 0.217], [7.735, 10.207, 0.326], [9.768, 10.338, 8.813], [1.162, 4.876, 7.737], [6.381, 10.143, 2.547], [4.803, 3.569, 1.032], [4.538, 8.671, 0.654], [8.173, 6.731, 2.243], [10.236, 2.408, 7.743], [1.665, 2.978, 5.893], [1.111, 5.882, 3.431], [3.391, 9.068, 2.763], [5.4, 5.757, 6.232], [4.334, 10.234, 6.659], [5.534, 7.147, 8.478], [4.796, 1.889, 9.359], [9.177, 7.16, 4.524], [0.107, 6.038, 0.573]], "Si": [[8.741, 9.413, 9.725], [7.761, 6.655, 3.807], [9.958, 0.8, 4.047], [9.222, 1.479, 8.548], [3.184, 8.086, 1.439], [7.642, 0.429, 1.856], [4.706, 1.204, 5.892], [7.95, 2.97, 0.364], [4.684, 6.016, 7.642], [4.066, 2.307, 0.401], [1.552, 6.424, 7.477]], "Sr": [[5.413, 5.752, 0.691], [5.416, 9.818, 8.84], [5.332, 2.937, 3.242], [10.338, 8.289, 2.598], [2.679, 2.821, 8.145], [9.458, 8.627, 6.587], [0.911, 3.797, 1.543], [2.761, 8.999, 5.156]]}}, "structure_relaxed_by_dft": {"cubic_cell_side_angstrom": 10.403, "positions_angstrom": {"Al": [[8.79, 5.838, 0.818], [7.91, 4.961, 6.095], [0.14, 5.998, 4.834], [3.02, 5.654, 3.323], [4.725, 9.991, 1.981], [5.799, 3.142, 8.27], [5.161, 6.417, 4.594], [0.641, 7.456, 10.213], [0.331, 3.666, 6.691], [7.3, 6.937, 8.528], [2.2, 2.506, 4.34], [7.593, 1.868, 6.102]], "O": [[0.202, 9.826, 4.623], [6.504, 7.521, 4.213], [9.714, 4.658, 5.692], [4.767, 2.443, 6.918], [9.127, 2.054, 10.059], [1.752, 8.437, 0.74], [0.875, 7.457, 8.516], [6.214, 1.25, 5.211], [8.974, 1.532, 5.084], [7.481, 5.131, 4.39], [8.667, 4.125, 1.163], [4.238, 1.149, 1.506], [9.032, 0.262, 2.694], [3.161, 6.584, 7.571], [2.73, 3.827, 3.332], [4.732, 4.611, 8.477], [4.913, 5.338, 3.249], [2.545, 2.718, 0.129], [0.752, 1.795, 3.502], [3.469, 6.894, 4.577], [3.208, 6.542, 1.686], [7.238, 3.486, 6.765], [3.619, 1.432, 4.673], [7.794, 8.661, 8.614], [8.083, 6.382, 7.102], [0.962, 6.972, 6.072], [7.82, 1.128, 7.72], [7.315, 1.999, 1.553], [7.627, 6.227, 10.032], [6.999, 3.396, 9.545], [9.607, 8.401, 0.21], [7.731, 10.167, 0.329], [9.75, 10.321, 8.829], [1.148, 4.863, 7.756], [6.365, 10.132, 2.534], [4.902, 3.601, 1.038], [4.494, 8.735, 0.638], [8.171, 6.695, 2.234], [10.216, 2.375, 7.732], [1.684, 2.971, 5.909], [1.129, 5.94, 3.433], [3.363, 9.115, 2.765], [5.388, 5.768, 6.212], [4.349, 10.213, 6.642], [5.534, 7.132, 8.467], [4.789, 1.887, 9.382], [9.184, 7.136, 4.512], [0.119, 6.005, 0.59]], "Si": [[8.735, 9.381, 9.729], [7.765, 6.616, 3.797], [9.966, 0.808, 4.036], [9.199, 1.458, 8.545], [3.167, 8.13, 1.446], [7.622, 0.425, 1.847], [4.721, 1.193, 5.886], [7.937, 2.954, 0.337], [4.689, 5.997, 7.63], [4.102, 2.366, 0.427], [1.548, 6.403, 7.49]], "Sr": [[5.418, 5.811, 0.752], [5.393, 9.818, 8.831], [5.369, 3.023, 3.278], [10.317, 8.282, 2.609], [2.719, 2.864, 8.172], [9.379, 8.555, 6.547], [0.925, 3.783, 1.571], [2.734, 9.033, 5.154]]}}, "run_times": ["a learned potential's quench at 7 K/ps in LAMMPS, 4 melts to a run, 4 runs (396 to 401 atoms): 3,255 to 3,828 s each on 4 vCPUs (AMD EPYC).", "a learned potential's quench of 6 small cells in LAMMPS (79 atoms): 223 s on 4 vCPUs (AMD EPYC).", "r²SCAN relaxation, 6 runs (77 to 79 atoms): 26 to 61 s each on 16 vCPUs (AMD EPYC, Intel Xeon).", "r²SCAN single point, 6 runs (77 to 79 atoms): 9 to 26 s each on 16 vCPUs (Intel Xeon).", "HSE06 single point, 6 runs (77 to 79 atoms): 13 to 35 s each on 16 vCPUs (AMD EPYC, Intel Xeon)."]}